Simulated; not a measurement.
{"formula": "Ni14CuIn", "space_group": "Amm2", "property": "plasma frequency and Fermi velocity", "method": {"name": "r²SCAN", "program": "The DFT code and BoltzTraP2 26.3.1", "known_error": "In our tests on 28 metals, its plasma frequencies missed the measured ones by 13% in the median and were mostly too high, most of all in the magnets Fe and FeSn, at 1.7 and 2.6 times the measured."}, "notes": ["BoltzTraP2 interpolated the bands from 3645 irreducible k-points. The sums over the Fermi surface are at 300 K, without spin–orbit coupling. The plasma frequency is Drude's, unscreened. All electrons are taken to have one mean free path λ, which isn't calculated. Correlations that make electrons heavier are left out.", "These are the figures of the magnetic order that is given, and can change much with that order.", "The remaining notes are on the crystal's structure and ground state.", "r²SCAN can give a metal moments that are too large, or that the real one lacks, and can choose the wrong order."], "values": {"plasma_frequency_eV": 5.1, "rms_fermi_velocity_1e5_m_per_s": 3.18, "resistivity_times_mean_free_path_1e-16_ohm_m2": 8.42, "lowest_plasma_frequency_eV": 4.83, "highest_plasma_frequency_eV": 5.28, "resistivity_times_mean_free_path_along_best_axis_1e-16_ohm_m2": 7.15, "resistivity_times_mean_free_path_along_worst_axis_1e-16_ohm_m2": 9.51, "spin_polarisation_of_current_percent": 61}, "structure": {"cell": {"a": 8.202, "b": 5.01, "c": 8.68}, "sites": [["Ni", "2a", 0, 0, 0], ["Ni", "2a", 0, 0, 0.5006], ["Ni", "4c", 0.2416, 0, 0.163], ["Ni", "4c", 0.2489, 0, 0.6656], ["Ni", "4d", 0, 0.2489, 0.7483], ["Ni", "4e", 0.5, 0.2501, 0.083], ["Ni", "8f", 0.2396, 0.246, 0.9176], ["Cu", "2b", 0.5, 0, 0.835], ["In", "2b", 0.5, 0, 0.3334]], "relaxed_in": "r²SCAN", "starting_structure": "a guess, made by putting other elements into a known structure and scaling its cell"}, "ground_state": {"method": "r²SCAN", "program": "dft", "energy_above_hull_meV_per_atom": 80, "magnetic_order": "ferromagnetic"}, "notes_on_the_results": {"notes": ["The plasma frequency is 5.28 eV along b, 5.16 along c and 4.83 along a, with a root mean square of 5.10.", "The resistivity times λ is 7.15 × 10⁻¹⁶ Ω m² along b, 9.01 along c and 9.51 along a, with a harmonic mean of 8.42.", "The mean plasma frequency is 4.57 eV for the majority spin and 2.25 eV for the minority spin, which add in squares. In these sums the two spins have 0.18 and 0.92 states per eV and atom, with root-mean-square velocities of 7.12 and 1.53 × 10⁵ m/s. With one relaxation time, the current's spin polarisation is 61%, in favour of the majority spin."]}, "run_times": {"this_property": ["r²SCAN single point with band energies, 32 runs (16 atoms, 1,296 k-points, spin-polarised): from 2.1 min (bands at 227 k-points) to 7.2 min (bands at 261 k-points) on 16 vCPUs, summing to 2.1 h.", "BoltzTraP2, band interpolation and Boltzmann transport, 4 runs (16 atoms): from 17 s (29 bands, 207 irreducible k-points) to 27 s (29 bands, 1,358 irreducible k-points) on 4 vCPUs (AMD EPYC), summing to 86 s.", "BoltzTraP2, band interpolation and Boltzmann transport (16 atoms, 30 bands, 3,645 irreducible k-points): 75 s on 32 vCPUs (Intel Xeon).", "Together these used 34 vCPU-hours."]}}